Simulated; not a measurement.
{"title": "Diffusion of F through TiB₂, as an interstitial", "series": ["F in conducting borides, oxides and phosphides, between the sites", "Light impurities in TiB₂, between the sites"], "method": "Plane-wave PAW DFT in VASP 6.6.1, in a neutral periodic cell of the ideal crystal, of fixed size, with no spin–orbit coupling. The supercells have no spin, though PBEsol tested the guest's main structures for a moment. The learned potentials PET-OMat-S 1.0 and PET-MAD-S 1.6 proposed structures and shaped the optimiser's steps, and give none of the values. r²SCAN relaxed them with quicker settings: a coarse 2×2×2 k-mesh, a smearing of 0.2 eV, a cutoff of 400 eV, and softer PAW datasets, some with fewer semicore shells. Those also gave the guest's force constants, by central differences with the host held still. Its final energies are single points at 500 eV, with the recommended or harder datasets, on a 5×5×5 mesh in the coarse mesh's density (Harris's energy), extrapolated from a smearing of 0.1 eV to none. For those each structure was given any symmetry that it had within 0.1 Å, and stretched to those datasets' lattice, which was relaxed at 800 eV. r²SCAN+rVV10, PBEsol and RPBE gave single points at those structures on the coarse mesh, stretched to each one's own lattice (for r²SCAN+rVV10 only to first order, by the pressure), and take r²SCAN's correction for the mesh and its force constants. Each relaxed its own gases and elements.", "search": "Between them the potentials found 8 forms and tried 63 paths. r²SCAN's runs on those that could matter numbered 9 for single points, 2 for relaxations and 2 for searches for saddles. Each new saddle that converged was followed down to its ends. Twenty random cases were searched again, harder and from another seed but with the same potentials. They gave no path that was over 0.02 eV (1%) lower. The guest may push out a host atom that stays near, but the crystal has no other defect. In a real film, grain boundaries are often much faster than the lattice.", "definitions": "A migration barrier is the highest saddle of the lowest path found on which the guest can travel without end in those directions, over its lowest form. Directions are on the conventional cell's three axes. The diffusivity is a lone interstitial's, from harmonic transition-state theory for each hop found, summed over the crystal's network of them. It counts only the guest's own vibrations, and leaves out the host's, tunnelling, recrossing, expansion, melting and changes of phase. The theory fails where a barrier is under a few kT, and an error of 0.1 eV is 0.75 decades at 400 °C. The activation energy and D₀ are those of the tangent to ln D against 1/kT. The permeability is the interstitials' steady flux times a film's thickness, with 1 bar of each named gas on one side and no guest on the other. It assumes a dilute solution, surfaces in equilibrium with the gases, and that no compound of the guest forms, so under a reactive gas it's only a coefficient, to be scaled down to the guest's real activity. A relaxation volume is the defect's swelling of the crystal at a fixed shape: the rise in the cell's pressure times its volume, over the bulk modulus for an even scaling of the perfect crystal. A free crystal's can differ much where the crystal is anisotropic or its atoms shift under pressure, and a small one even in sign. The strain energy is roughly what the even swelling would release, and hasn't been taken off.", "known_errors": "We found no sound measurement for this sort of guest and host, so these values are unchecked. In tests, a still finer mesh moved barriers by up to 0.04 eV (3%) in eight cases, harder datasets at 600 eV by up to 0.01 eV (1%) in six, and a self-consistent density by as much in five. The fine mesh's own correction can be 0.2 eV (about 10%), so the path that the coarse one chose may not be quite the lowest. The cell's size wasn't tested. Relaxation volumes come from the coarse mesh, and were up to 12% off for five interstitials, and probably about 20% for copper's vacancy, though one doubtful test gave 50%. A hop that seemed to lie well under the highest had only one single point, which can miss its top.", "host": {"name": "TiB₂", "structure": "AlB₂ type", "space_group": "P6/mmm (191)", "r²SCAN lattice constants, Å": [3.027, 3.027, 3.228], "r²SCAN bulk modulus, under a uniform stretch with no relaxation, GPa": 262, "supercell": "192 sites, about 12 Å or more from their images", "formation energy, eV per atom": {"r²SCAN": -1.12, "r²SCAN+rVV10": -1.13, "PBEsol": -1.12, "RPBE": -1.03}, "r²SCAN mean Bader charges, e": {"Ti": 1.51, "B": -0.75}}, "traps": "In r²SCAN, the B vacancy binds this guest by 3.52 eV. In r²SCAN, the Ti vacancy binds this guest by 3.05 eV. With vacancies in equilibrium, r²SCAN has at most about 10^-2 of the guests as interstitials at 400 °C. So a measured diffusivity would be that much lower, unless the guest moves faster with vacancies, which wasn't calculated. Such traps lower the effective diffusivity, but not the steady permeation by interstitials.", "values": {"migration barrier within the (0 0 1) plane, eV": {"static": {"r²SCAN": 1.21, "r²SCAN+rVV10": 1.22, "PBEsol": 1.24, "RPBE": 1.11}, "with zero-point energies": {"r²SCAN": 1.17, "r²SCAN+rVV10": 1.19, "PBEsol": 1.21, "RPBE": 1.07}}, "migration barrier in all three dimensions, eV": {"static": {"r²SCAN": 2.36, "r²SCAN+rVV10": 2.41, "PBEsol": 2.38, "RPBE": 2.21}, "with zero-point energies": {"r²SCAN": 2.33, "r²SCAN+rVV10": 2.38, "PBEsol": 2.36, "RPBE": 2.18}}, "agreement": "r²SCAN, r²SCAN+rVV10, PBEsol and RPBE put the lowest static barrier from 1.11 to 1.24 eV, a spread of 11% of r²SCAN's value.", "diffusivity in the fastest direction": {"direction, in r²SCAN at 400 °C": "within the (0 0 1) plane", "log₁₀ D, with D in m²/s": {"100 °C": {"r²SCAN": -22.6, "r²SCAN+rVV10": -22.8, "PBEsol": -23.0, "RPBE": -21.2}, "400 °C": {"r²SCAN": -15.4, "r²SCAN+rVV10": -15.5, "PBEsol": -15.6, "RPBE": -14.6}, "800 °C": {"r²SCAN": -12.0, "r²SCAN+rVV10": -12.1, "PBEsol": -12.2, "RPBE": -11.5}}, "activation energy at 400 °C, eV": {"r²SCAN": 1.2, "r²SCAN+rVV10": 1.22, "PBEsol": 1.24, "RPBE": 1.1}, "log₁₀ D₀ at 400 °C, with D₀ in m²/s": {"r²SCAN": -6.3, "r²SCAN+rVV10": -6.3, "PBEsol": -6.3, "RPBE": -6.3}}, "diffusivity in the slowest direction": {"direction, in r²SCAN at 400 °C": "along [0 0 1]", "log₁₀ D, with D in m²/s": {"100 °C": {"r²SCAN": -37.5, "r²SCAN+rVV10": -38.2, "PBEsol": -37.8, "RPBE": -35.5}, "400 °C": {"r²SCAN": -23.3, "r²SCAN+rVV10": -23.7, "PBEsol": -23.5, "RPBE": -22.2}, "800 °C": {"r²SCAN": -16.7, "r²SCAN+rVV10": -17.0, "PBEsol": -16.9, "RPBE": -16.0}}, "activation energy at 400 °C, eV": {"r²SCAN": 2.35, "r²SCAN+rVV10": 2.4, "PBEsol": 2.38, "RPBE": 2.2}, "log₁₀ D₀ at 400 °C, with D₀ in m²/s": {"r²SCAN": -5.7, "r²SCAN+rVV10": -5.7, "PBEsol": -5.7, "RPBE": -5.7}}, "log₁₀ of the permeability in the fastest direction, in atoms m⁻¹ s⁻¹": {"under F₂": {"100 °C": {"r²SCAN": -49.1, "r²SCAN+rVV10": -48.1, "PBEsol": -51.0, "RPBE": -53.4}, "400 °C": {"r²SCAN": -19.2, "r²SCAN+rVV10": -18.6, "PBEsol": -20.2, "RPBE": -21.6}, "800 °C": {"r²SCAN": -5.3, "r²SCAN+rVV10": -4.9, "PBEsol": -5.9, "RPBE": -6.8}}, "under HF and H₂": {"100 °C": {"r²SCAN": -86.5, "r²SCAN+rVV10": -85.4, "PBEsol": -88.1, "RPBE": -89.1}, "400 °C": {"r²SCAN": -40.1, "r²SCAN+rVV10": -39.5, "PBEsol": -41.0, "RPBE": -41.5}, "800 °C": {"r²SCAN": -18.5, "r²SCAN+rVV10": -18.1, "PBEsol": -19.0, "RPBE": -19.4}}}}, "the lowest form, in r²SCAN": {"form": "The guest lies 1.27 Å from the nearest site, which is one of B.", "guest's nearest atoms' distances, Å": {"B": [1.55], "Ti": [1.96, 1.96, 1.96]}, "guest's Bader charge, e": -0.91, "guest's Bader volume, Å³": 6.9, "quanta of the guest's vibrations, meV": [58, 71, 71], "relaxation volume, Å³": 11.3, "strain energy of the fixed cell, eV": 0.06, "atoms around the guest (x y z from it, Å)": "B 0.00 0.00 1.55; Ti -1.67 -0.96 -0.39; Ti 1.67 -0.96 -0.39; Ti 0.00 1.93 -0.39; B 0.00 0.00 -2.18; B -1.58 0.91 1.43; B 1.58 0.91 1.43; B 0.00 -1.83 1.43; B -1.51 0.87 -1.99; B 1.51 0.87 -1.99; B 0.00 -1.75 -1.99; B 3.04 0.00 1.29; B -3.04 0.00 1.29; B -1.52 2.63 1.29; B 1.52 2.63 1.29; B 1.52 -2.64 1.29; B -1.52 -2.64 1.29; Ti -1.53 -0.89 2.91; Ti 1.53 -0.89 2.91; Ti 0.00 1.77 2.91; Ti -3.01 1.74 -0.34; Ti 3.01 1.74 -0.34"}, "the highest saddle for travel within the (0 0 1) plane, in r²SCAN": {"on a hop in which": "the guest moves 1.75 Å", "form": "The guest lies 1.39 Å from the nearest site, which is one of B.", "guest's nearest atoms' distances, Å": {"B": [1.69, 1.69], "Ti": [1.9, 1.9]}, "guest's Bader charge, e": -0.91, "guest's Bader volume, Å³": 7.1, "quanta of the guest's vibrations across the path, meV": [38, 86], "relaxation volume, Å³": 12.8, "strain energy of the fixed cell, eV": 0.08, "atoms around the guest (x y z from it, Å)": "B -0.85 -0.49 1.37; B 0.85 0.49 1.37; Ti 0.89 -1.55 -0.64; Ti -0.89 1.55 -0.64; B -0.76 -0.44 -2.24; B 0.76 0.44 -2.24; B 2.28 -0.44 1.13; B -2.28 0.44 1.13; B 0.76 2.20 1.13; B -0.76 -2.20 1.13; Ti -2.31 -1.33 -0.53; Ti 2.31 1.33 -0.53; Ti 0.76 -1.31 2.74; Ti -0.76 1.31 2.74; B 2.27 -0.44 -2.16; B -2.27 0.44 -2.16; B 0.76 2.19 -2.16; B -0.76 -2.19 -2.16; B -2.28 2.20 1.10; B -0.76 3.07 1.10; B 0.76 -3.07 1.10; B 2.28 -2.20 1.10"}, "the highest saddle for travel in all three dimensions, in r²SCAN": {"on a hop in which": "the guest moves 2.55 Å", "form": "The guest lies 0.97 Å from the nearest site, which is one of B.", "guest's nearest atoms' distances, Å": {"B": [1.44, 1.44]}, "guest's Bader charge, e": -1.05, "guest's Bader volume, Å³": 7.3, "quanta of the guest's vibrations across the path, meV": [54, 98], "relaxation volume, Å³": 14.8, "strain energy of the fixed cell, eV": 0.11, "atoms around the guest (x y z from it, Å)": "B -0.95 -1.08 0.00; B 1.41 0.29 0.00; Ti -0.58 1.01 -1.73; Ti -0.58 1.01 1.73; B -2.23 0.01 0.00; B 1.10 1.94 0.00; Ti 1.00 -1.74 -1.67; Ti 1.00 -1.74 1.67; B 2.55 -0.84 0.00; B -0.54 -2.63 0.00; B -2.05 1.77 0.00; B -0.51 2.66 0.00; Ti -2.12 -1.71 -1.67; Ti 2.54 0.98 -1.67; Ti -2.12 -1.71 1.67; Ti 2.54 0.98 1.67; B -0.55 -0.81 3.23; B 0.97 0.07 3.23; B -0.55 -0.81 -3.23; B 0.97 0.07 -3.23"}, "path": {"about": "These hops can be repeated without end, with any steps between forms that differ by under 0.35 Å, which are taken to have no barrier and aren't listed. Energies here are r²SCAN's with the quicker settings, which can be 0.1 eV or more off, over form A, which is the lowest. A form with no energy wasn't fully relaxed in DFT, and its shape may be a learned potential's.", "forms": {"A": {"energy, eV": 0.0, "form": "The guest lies 1.27 Å from the nearest site, which is one of B.", "guest's nearest atoms' distances, Å": {"B": [1.55], "Ti": [1.96, 1.96, 1.96]}}}, "hops": [{"from": "A", "to": "A", "in which": "the guest moves 1.75 Å", "top, eV": 1.19}]}, "run_times": ["a perfect crystal, relaxed in r²SCAN in VASP, 4 runs (2 to 12 atoms): 85 to 417 s each on 32 vCPUs (AMD EPYC, Intel Xeon).", "a perfect crystal, relaxed in PBEsol in VASP, 3 runs (2 to 12 atoms): 95 to 209 s each on 32 vCPUs (AMD EPYC, Intel Xeon).", "a perfect crystal, relaxed in RPBE in VASP, 3 runs (2 to 12 atoms): 65 to 324 s each on 32 vCPUs (AMD EPYC, Intel Xeon).", "a perfect crystal, relaxed in r²SCAN+rVV10 in VASP, 3 runs (2 to 12 atoms): 88 to 400 s each on 32 vCPUs (AMD EPYC, Intel Xeon).", "a reference gas, relaxed in r²SCAN in VASP, with its vibrations, 3 runs (2 atoms): 197 to 355 s each on 16 vCPUs (AMD EPYC, Intel Xeon).", "a reference gas, relaxed in PBEsol in VASP, with its vibrations, 3 runs (2 atoms): 142 to 195 s each on 16 vCPUs (AMD EPYC, Intel Xeon).", "a reference gas, relaxed in RPBE in VASP, with its vibrations, 3 runs (2 atoms): 90 to 153 s each on 16 vCPUs (AMD EPYC).", "a reference gas, relaxed in r²SCAN+rVV10 in VASP, with its vibrations, 3 runs (2 atoms): 550 to 829 s each on 16 vCPUs (AMD EPYC).", "single points in r²SCAN and r²SCAN+rVV10 in VASP, with Bader charges by critic2, and r²SCAN's levels on the fine mesh, 4 runs (192 to 193 atoms): 4,314 to 5,597 s each on 32 vCPUs (AMD EPYC, Intel Xeon).", "a PBEsol single point in VASP, on the coarse mesh, 4 runs (192 to 193 atoms): 819 to 1,438 s each on 16 vCPUs (AMD EPYC, Intel Xeon).", "a RPBE single point in VASP, on the coarse mesh, 4 runs (192 to 193 atoms): 970 to 1,350 s each on 16 vCPUs (AMD EPYC, Intel Xeon).", "a search for forms and paths with the learned potential PET-OMat-S 1.0, which only proposes structures (193 atoms): 1,414 s on 8 vCPUs (AMD EPYC).", "a search for forms and paths with the learned potential PET-MAD-S 1.6, which only proposes structures (193 atoms): 1,485 s on 8 vCPUs (AMD EPYC).", "the choice of the next runs, with any further paths from the learned potential PET-OMat-S 1.0, 4 runs: 2 to 3 s each on 4 vCPUs (AMD EPYC).", "a r²SCAN single point in VASP, to screen a proposed structure, 9 runs (193 atoms): 679 to 1,040 s each on 16 vCPUs (AMD EPYC, Intel Xeon).", "a r²SCAN relaxation in VASP, with the guest's force constants, 2 runs (193 atoms): 2,965 to 6,962 s each on 32 vCPUs (AMD EPYC, Intel Xeon).", "a r²SCAN search for a saddle in VASP, with the guest's force constants and a descent to its ends, 2 runs (193 atoms): 4,773 to 5,106 s each on 32 vCPUs (AMD EPYC, Intel Xeon).", "PBEsol single points in VASP, with and without spin, 2 runs (193 atoms): 2,375 to 3,049 s each on 16 vCPUs (AMD EPYC)."]}